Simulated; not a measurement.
{"property": "migration barrier, by several methods", "host": "Ge", "host_structure": "diamond-cubic", "defect": "interstitial Ga", "charge": 1, "unpaired_electrons": 0, "definition": "The highest point of the lowest path that was found on which the guest can travel without end in at least one direction, counted from the defect's lowest form (a form is a relaxed local minimum), at a fixed charge and spin. As for diffusion in equilibrium, the path needn't pass through that form, though a guest that starts there has to get out of it first. The guest may take a host atom's site while that atom stays beside it (within 3.3 Å for the lowest form, unless the path has a lower one, and about 4.7 Å on the way, or 0.3 Å more in the larger cell). It leaves out the energy to form the defect, and any trapping at others. That path is r²SCAN's, for travel in all three dimensions. A rough first look in r²SCAN tried the charges +3 and +1, and set aside +3, for which it had no lowest form that held its carriers. This one was taken as the only one left. It needn't be the stable one at a given Fermi level.", "in_every_method": "The structures are r²SCAN's, in fixed supercells on the host's r²SCAN lattice, and the other methods' values are at those. A method shares the doubts of those that it builds on. There is no zero-point, thermal or spin–orbit term, and the two functionals have no added dispersion term. The values are for supercells with no spin polarisation, and a state with opposite moments on two parts of the defect can be lower. A charged cell has a uniform background, and no correction, which would nearly cancel in a barrier.", "check_against_measurements": "The measured barriers were of guests and vacancies, mostly in silicon, all under 2.1 eV, and none of a halogen. RPA+ and CCSD(T) came no nearer than r²SCAN. The search can miss a lower form or path, which no later method would mend, and a measured barrier can include trapping or be along a harder direction.", "methods": [{"method": "r²SCAN", "program": "dft", "how": "Plane-wave PAW DFT, on the host's r²SCAN lattice, with the supercell fixed and all atoms free. Forms were relaxed from many starts and joined by climbing-image elastic bands, in r²SCAN at 420 eV, in 64 sites with 2×2×2 k-points. The search then went on from its low forms and hops in 216 sites with one mean-value k-point. In all it took 76 relaxations and 51 bands in r²SCAN. r²SCAN's barrier is from single points on the deciding structures, at 520 eV with 2×2×2 k-points. Those runs were made earlier, and aren't among the times below.", "known_error": "It missed 20 measured barriers in covalent semiconductors by 0.11 eV on average (at worst 0.75 too low).", "barrier_eV": 1.13}, {"method": "HSE06", "program": "dft", "how": "r²SCAN's value, plus the change from r²SCAN to HSE06 in self-consistent single points, in 64 sites at 520 eV with 2×2×2 k-points.", "known_error": "It missed 20 measured barriers in covalent semiconductors by 0.14 eV on average (at worst 0.76 too low).", "barrier_eV": 1.23}, {"method": "RPA+ on r²SCAN's orbitals", "program": "dft", "how": "r²SCAN's value, plus the change from r²SCAN to exact exchange with random-phase correlation and a local short-range correction, evaluated once on r²SCAN's orbitals. That is for the whole cell of 64 sites at 500 eV, without the cores' correlation, at the one k-point (½, ½, 0).", "known_error": "It missed 19 measured barriers in covalent semiconductors by 0.11 eV on average (at worst 0.78 too low). Another k-point moved its change by up to 0.24 eV in a test with a small gap, and by 0.03 or less in four others.", "barrier_eV": 1.13, "each_run_with_its_scf": ["32.3 minutes on 32 vCPUs, with 26 GiB", "32.1 minutes on 32 vCPUs, with 26 GiB"]}, {"method": "RPA+ on HSE06's orbitals", "program": "dft", "how": "HSE06's value, plus the change from HSE06 to exact exchange with random-phase correlation and a local short-range correction, evaluated once on HSE06's orbitals. That is for the whole cell of 64 sites at 500 eV, without the cores' correlation, at the one k-point (½, ½, 0).", "known_error": "It missed 20 measured barriers in covalent semiconductors by 0.11 eV on average (at worst 0.77 too low). Other k-points moved its change by up to 0.05 eV in five hops in Si and Ge.", "doubts": ["Some of these results are doubtful; see the notes after them."], "barrier_eV": 1.15, "each_run_with_its_scf": ["45.8 minutes on 32 vCPUs, with 33 GiB", "45.6 minutes on 32 vCPUs, with 33 GiB"], "notes_on_the_results": {"doubts": ["The program warned of gap_may_close, as given below."]}}, {"method": "CCSD(T) embedded in RPA+", "program": "dft", "how": "The value in RPA+ on HSE06's orbitals, plus the change when coupled cluster with singles, doubles and perturbative triples replaces it for a region around the defect, in the same cell and at the same k-point. It keeps about 8 to 11 virtual natural orbitals for each occupied one, with an MP2 correction for more. The rest of the crystal stays in RPA+.", "known_error": "It missed 20 measured barriers in covalent semiconductors by 0.11 eV on average (at worst 0.73 too low). A larger region or more virtual orbitals moved it by up to 0.03 eV in five simple closed-shell hops.", "why_null": "It wasn't run, since a region of whole shells, with all the nearest neighbours of the atoms that change, would have over about 48 occupied orbitals, the limit that was set for these machines' memory.", "barrier_eV": null}], "warnings_in_those_runs": {"gap_may_close": "In an SCF for embedding: The band gap may be spurious or overestimated because this calculation uses exact exchange with too few k-points."}, "structures": {"about": "r²SCAN's places in the smaller cell, in Å, of the atoms near the change, at the minimum and then at the saddle, where like atoms are paired by nearness. The saddle needn't lie beside the minimum, so the arrows needn't show a single hop, and an atom's periodic image may be nearer to the guest than the place that is shown.", "unit_cell_ang": [[5.675, 0.0, 0.0], [0.0, 5.675, 0.0], [0.0, 0.0, 5.675]], "supercell_ang": [[0.0, -11.35, 0.0], [-11.35, 0.0, 0.0], [0.0, 0.0, -11.35]], "atoms": ["Ga 0.00 0.00 0.00 → 0.71 -0.71 -0.71", "Ge -1.49 -1.49 -1.49 → -1.58 -1.50 -1.50", "Ge 1.49 1.49 -1.49 → 1.50 1.58 -1.50", "Ge 0.00 0.00 -2.89 → -0.09 0.09 -2.99", "Ge 1.49 -1.49 1.50 → 1.50 -1.50 1.58", "Ge 0.00 -2.90 0.00 → -0.09 -2.99 0.09", "Ge 2.90 0.00 0.01 → 2.99 0.09 0.09", "Ge -1.49 1.49 1.50 → -1.38 1.39 1.39", "Ge 0.00 2.90 0.01 → 0.01 2.86 -0.01", "Ge -2.90 0.00 0.01 → -2.86 -0.01 -0.01", "Ge 0.00 0.00 2.90 → 0.01 -0.01 2.86"]}, "run_times": ["r²SCAN single point, in the DFT code, 2 runs (65 atoms): 27 to 36 s each on 16 vCPUs (AMD EPYC).", "HSE06 single point, in the DFT code, 2 runs (65 atoms): 213 to 267 s each on 16 vCPUs (AMD EPYC).", "RPA+ single point on r²SCAN's orbitals, in the DFT code, 2 runs (65 atoms): 1,926 to 1,941 s each on 32 vCPUs (AMD EPYC).", "RPA+ single point on HSE06's orbitals, in the DFT code, 2 runs (65 atoms): 2,737 to 2,750 s each on 32 vCPUs (AMD EPYC)."]}